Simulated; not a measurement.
{"formula": "AgSb5O13", "space_group": "Cmcm", "property": "phonon spectrum", "method": {"name": "harmonic phonons by finite displacements in r²SCAN", "program": "The DFT code for the forces and phonopy 4.13 for the interpolation, with our own scripts for the force constants and sums", "known_error": "In our tests of r²SCAN on insulators without moments, the highest optical frequency at Γ, without any longitudinal shift, was typically 1.3% from the measured one (91 crystals) and the entropy at 298 K 1.2% (62), with nine in ten within about 6 and 4%, but one soft polar mode was 30% too low."}, "notes": ["The force constants are from frozen waves at 6 distinct wavevectors, on a superlattice that is at least 11 Å across.", "The LO–TO splitting is from Born charges and ε∞ found by perturbation theory with r²SCAN.", "The optical frequencies at Γ are without the shift of the longitudinal modes.", "The sums over the modes are given whether or not the crystal survives to each temperature, and leave out anharmonicity and thermal expansion.", "An instability between the calculated wavevectors could be missed, as could a weak one to a uniform strain.", "The Debye temperature is that of a Debye spectrum with the same mean frequency, and can lie far from the usual one, which rests on the sound waves.", "The dispersion's lines are in the reciprocal axes of the conventional cell, and run from Γ up to the wave that doubles the primitive cell. A point with * is interpolated, which is least sure for the lowest branches, and can make a real mode imaginary. At ζ = 0 the longitudinal modes have their shift for that direction. Only the lowest and the highest modes are listed, and … stands for the rest.", "Wavevectors q are in the reciprocal axes of the conventional cell. After ≡ comes the shortest equivalent one.", "The values leave out spin–orbit coupling.", "The remaining notes are on the crystal's structure and ground state.", "r²SCAN puts Cu's and Ag's filled d levels too high, so such a compound's gap is typically 0.8 to 1.5 eV too narrow, and can close.", "With spin–orbit coupling a gap in r²SCAN is usually too narrow, so it needn't be nearer the real one than the gap without."], "caution": "The crystal's structure or ground state is in some doubt; see the notes after the results.", "structure": {"cell": {"a": 6.605, "b": 8.915, "c": 16.584}, "sites": [["Ag", "4c", 0, 0.1311, 0.25], ["Sb", "4a", 0, 0, 0], ["Sb", "8f", 0, 0.232, 0.6395], ["Sb", "8f", 0, 0.3853, 0.0794], ["O", "4c", 0, 0.8266, 0.25], ["O", "8e", 0.3105, 0, 0], ["O", "8f", 0, 0.0138, 0.6148], ["O", "8f", 0, 0.2261, 0.5103], ["O", "8f", 0, 0.4466, 0.6526], ["O", "16h", 0.2023, 0.27, 0.1352]], "relaxed_in": "r²SCAN", "starting_structure": "a guess, made by putting other elements into another crystal's structure, and relaxing or resizing it with learned potentials"}, "values": {"has_imaginary_modes": false, "highest_frequency_cm-1": 927, "optical_frequencies_at_gamma_cm-1": [33, 36, 36, 39, 56, 60, 79, 79, 85, 87, 92, 95, 117, 124, 126, 126, 133, 139, 152, 154, 154, 156, 163, 187, 187, 196, 199, 201, 201, 211, 215, 216, 218, 237, 244, 246, 249, 251, 255, 258, 263, 264, 266, 272, 276, 278, 281, 283, 294, 297, 299, 306, 307, 308, 317, 337, 348, 359, 370, 385, 389, 418, 418, 420, 424, 424, 425, 430, 431, 432, 452, 458, 468, 471, 478, 495, 497, 519, 519, 532, 532, 534, 541, 552, 554, 578, 592, 626, 626, 660, 663, 670, 700, 702, 719, 724, 724, 725, 725, 725, 726, 728, 743, 745, 747, 816, 837, 848, 853, 916, 926], "highest_longitudinal_frequency_at_gamma_cm-1": 927, "frequencies_at_zone_boundary_cm-1": {"q = (0, 0, 1/2)": [20, 20, 26, 26, 36, 36, 55, 55, 62, 62, 80, 80, 92, 92, 110, 110, 118, 118, 127, 127, 150, 150, 155, 155, 163, 163, 187, 187, 200, 200, 206, 206, 208, 208, 217, 217, 244, 244, 245, 245, 257, 257, 265, 265, 265, 265, 277, 277, 277, 277, 289, 289, 298, 298, 308, 308, 312, 312, 343, 343, 364, 364, 387, 387, 419, 419, 420, 420, 429, 429, 432, 432, 454, 454, 463, 463, 476, 476, 496, 496, 519, 519, 532, 532, 540, 540, 553, 553, 591, 591, 626, 626, 662, 662, 700, 700, 718, 718, 724, 724, 724, 724, 726, 726, 743, 743, 746, 746, 839, 839, 851, 851, 927, 927], "q = (1, 0, 0) ≡ (0, 1, 0)": [32, 33, 58, 60, 73, 77, 86, 92, 93, 101, 104, 108, 112, 128, 132, 133, 139, 152, 155, 157, 161, 168, 175, 176, 178, 181, 182, 185, 196, 200, 207, 218, 218, 218, 225, 226, 228, 231, 240, 241, 241, 242, 246, 250, 255, 259, 267, 269, 284, 289, 290, 292, 294, 309, 317, 330, 330, 334, 335, 355, 357, 386, 386, 387, 414, 417, 419, 423, 425, 426, 429, 435, 444, 445, 449, 461, 482, 483, 495, 495, 512, 512, 534, 534, 545, 550, 583, 587, 594, 598, 635, 647, 648, 651, 688, 689, 708, 727, 727, 727, 728, 728, 731, 734, 772, 775, 804, 808, 814, 815, 832, 833, 911, 913], "q = (1, 0, 1/2) ≡ (0, 1, 1/2)": [32, 32, 59, 59, 75, 75, 88, 88, 101, 101, 107, 107, 116, 116, 136, 136, 144, 144, 154, 154, 165, 165, 176, 176, 176, 176, 183, 183, 201, 201, 217, 217, 222, 222, 223, 223, 230, 230, 235, 235, 242, 242, 245, 245, 262, 262, 267, 267, 289, 289, 290, 290, 298, 298, 326, 326, 334, 334, 336, 336, 378, 378, 386, 386, 415, 415, 423, 423, 424, 424, 430, 430, 445, 445, 456, 456, 482, 482, 495, 495, 512, 512, 534, 534, 547, 547, 589, 589, 593, 593, 641, 641, 648, 648, 689, 689, 718, 718, 727, 727, 728, 728, 733, 733, 774, 774, 805, 805, 815, 815, 832, 832, 912, 912], "q = (1/2, 1/2, 0)": [37, 37, 55, 58, 73, 73, 90, 95, 96, 98, 108, 112, 114, 128, 128, 131, 147, 152, 158, 162, 167, 169, 170, 173, 176, 179, 184, 184, 184, 190, 201, 202, 205, 205, 216, 222, 228, 233, 238, 247, 253, 254, 258, 261, 263, 266, 276, 282, 283, 286, 290, 291, 293, 298, 302, 314, 319, 339, 350, 355, 362, 371, 375, 377, 379, 383, 390, 393, 424, 436, 446, 456, 457, 465, 474, 474, 477, 478, 498, 499, 507, 508, 526, 528, 545, 552, 570, 576, 581, 596, 637, 638, 642, 643, 694, 698, 699, 702, 704, 710, 715, 719, 731, 736, 764, 768, 806, 820, 825, 838, 845, 848, 913, 914], "q = (1/2, 1/2, 1/2)": [37, 37, 56, 56, 72, 72, 83, 83, 105, 105, 110, 110, 127, 127, 130, 130, 141, 141, 160, 160, 171, 171, 174, 174, 176, 176, 180, 180, 187, 187, 202, 202, 209, 209, 214, 214, 235, 235, 243, 243, 253, 253, 259, 259, 264, 264, 280, 280, 283, 283, 291, 291, 297, 297, 305, 305, 332, 332, 353, 353, 367, 367, 374, 374, 386, 386, 388, 388, 430, 430, 452, 452, 460, 460, 476, 476, 477, 477, 499, 499, 507, 507, 527, 527, 549, 549, 573, 573, 588, 588, 638, 638, 643, 643, 696, 696, 702, 702, 704, 704, 718, 718, 734, 734, 766, 766, 810, 810, 835, 835, 845, 845, 914, 914]}, "dispersion_cm-1": {"(ζ, 0, 0)": {"ζ = 0": [0, 0, 0, 33, 36, 39, 40, 56, 60, 79, 79, 85, 87, 92, 95, 117, 124, 126, "…", 837, 848, 853, 916, 926], "ζ = 1/2*": [37, 38, 54, 57, 62, 73, 77, 84, 92, 97, 123, 125, 131, 135, 136, "…", 837, 839, 840, 913, 916], "ζ = 1": [32, 33, 58, 60, 73, 77, 86, 92, 93, 101, 104, 108, 112, 128, 132, "…", 815, 832, 833, 911, 913]}, "(0, ζ, 0)": {"ζ = 0": [0, 0, 0, 33, 36, 36, 39, 56, 64, 79, 79, 85, 87, 93, 95, 117, 124, 126, "…", 837, 848, 859, 916, 926], "ζ = 1/2*": [32, 33, 54, 54, 56, 60, 67, 77, 80, 82, 96, 104, 108, 114, 115, "…", 829, 845, 848, 912, 917], "ζ = 1": [32, 33, 58, 60, 73, 77, 86, 92, 93, 101, 104, 108, 112, 128, 132, "…", 815, 832, 833, 911, 913]}, "(0, 0, ζ)": {"ζ = 0": [0, 0, 0, 33, 36, 36, 39, 56, 60, 79, 79, 87, 91, 92, 95, 117, 126, 126, "…", 841, 848, 853, 926, 927], "ζ = 1/4*": [10, 14, 29, 30, 35, 36, 36, 58, 59, 79, 79, 79, 91, 93, 100, "…", 840, 849, 853, 927, 927], "ζ = 1/2": [20, 20, 26, 26, 36, 36, 55, 55, 62, 62, 80, 80, 92, 92, 110, 110, 118, 118, 127, 127, 150, 150, 155, 155, 163, 163, 187, 187, 200, 200, "…", 743, 743, 746, 746, 839, 839, 851, 851, 927, 927]}}, "density_of_states": {"bin_width_cm-1": 50, "percent_of_modes": [2, 6, 7, 11, 9, 11, 5, 6, 6, 6, 5, 4, 3, 3, 7, 2, 5, 0, 2]}, "mean_frequency_cm-1": 385, "mean_frequency_by_element_cm-1": {"Ag": 59, "Sb": 237, "O": 467}, "debye_temperature_of_the_mean_frequency_K": 738, "widest_gap_cm-1": 52, "branch_groups": [{"branches": 78, "range_cm-1": [0, 484], "kinetic_energy_percent": {"O": 56, "Sb": 36}}, {"branches": 12, "range_cm-1": [495, 599], "kinetic_energy_percent": {"O": 94}}, {"branches": 22, "range_cm-1": [626, 859], "kinetic_energy_percent": {"O": 95}}, {"branches": 2, "range_cm-1": [911, 927], "kinetic_energy_percent": {"O": 96}}], "zero_point_energy_meV_per_atom": 71.6, "vibrational_free_energy_meV_per_atom": {"50 K": 71, "100 K": 70, "200 K": 60, "298 K": 44, "600 K": -42, "1000 K": -210}, "vibrational_entropy_J_per_K_mol_atoms": {"50 K": 1.7, "100 K": 5.3, "200 K": 12.8, "298 K": 19.4, "600 K": 34.0, "1000 K": 46.0}, "isochoric_heat_capacity_J_per_K_mol_atoms": {"50 K": 3.1, "100 K": 7.7, "200 K": 14.4, "298 K": 18.4, "600 K": 22.8, "1000 K": 24.1}, "isochoric_specific_heat_at_298_K_J_per_g_K": 0.377, "mean_on_site_force_constant_N_per_m": {"Ag": 27, "Sb": 573, "O": 251}, "rms_displacement_along_one_axis_at_298_K_Å": {"Ag": 0.168, "Sb": 0.058, "O": 0.083}, "rms_displacement_along_one_axis_at_0_K_Å": {"Ag": 0.055, "Sb": 0.029, "O": 0.056}, "rms_displacement_by_axis_at_298_K_Å": {"Ag": {"a": 0.229, "b": 0.143, "c": 0.109}, "Sb": {"a": 0.057, "b": 0.057, "c": 0.059}, "O": {"a": 0.089, "b": 0.079, "c": 0.082}}}, "ground_state": {"method": "r²SCAN", "program": "dft", "energy_above_hull_meV_per_atom": 0, "magnetic_order": "none"}, "notes_on_the_results": {"notes": ["The zone's boundary is listed only where a wave doubles the cell. The softest mode there has 59% of its kinetic energy on Sb, 21% on O and 19% on Ag, and moves the atoms mostly along a. Ag moves furthest.", "The remaining notes are on the crystal's structure and ground state.", "The ground state's band edges weren't searched for again with spin–orbit coupling, so its gap with that may be too wide."]}, "run_times": {"this_property": ["r²SCAN single point, 157 runs: from 25 s (38 atoms, 128 k-points) to 4.0 min (76 atoms, 64 k-points) on 16 vCPUs, summing to 5.1 h.", "r²SCAN DFPT permittivity and Born charges with their ground state (38 atoms, 48 k-points, further k-points of its own for the field's response): 3.1 min on 16 vCPUs (AMD EPYC).", "phonopy, phonon spectrum and thermal properties from given force constants (38 atoms): 17 s on 4 vCPUs (Intel Xeon).", "phonopy, phonon density of states from given force constants (38 atoms): 3 s on 4 vCPUs (Intel Xeon).", "phonopy, phonon dispersion from given force constants (38 atoms): 2 s on 4 vCPUs (Intel Xeon).", "Together these used 83 vCPU-hours."]}}